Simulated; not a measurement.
{"property": "segregation of a dopant, solute or vacancy to a planar fault", "host": "Ir", "host_structure": "fcc", "fault": "coherent twin boundary on (1 1 1)", "guest": "interstitial N", "series": ["Interstitials at the coherent twin boundary on (1 1 1) in fcc Ir"], "definition": "A segregation energy is that of the cell with the guest at a site, less that with it at the reference, 6.1 Å from the fault's middle. A negative one means that the fault binds the guest.", "method": "r²SCAN, with plane waves and PAW, in a fixed periodic cell of 192 sites, in which the faults lie 18 Å apart and the guest 9.4 Å from its images. The learned potential PET-MAD, which knows no charge, relaxed 11 starts, in the empty spheres near the fault and far from it. r²SCAN relaxed every atom from 5 starts, among them the potential's lowest forms, keeping each start's symmetry. The plane waves faded out smoothly about a cutoff of 570 eV, with Gaussian smearing of 0.2 eV, and energies are taken to zero width. It was relaxed on 4×4×1 k-points, and its energy is on 7×7×2. The DFT code's search for lower electronic states ran on each final structure, on the coarser mesh, and included magnetic ones. PBEsol and RPBE repeated the main sites as single points on r²SCAN's structures, at 480 and 480 eV. The structures were scaled by 0.996 for PBEsol and 1.011 for RPBE, which brings the pure host to that functional's own volume. There is no spin–orbit coupling, and no vibration or temperature. Neighbours are listed out to 3.32 Å, or to 1.22 times the nearest one's distance if that is more.", "known_errors": "These segregation energies haven't been checked against measurements. Wider or longer cells, or denser k-meshes, moved the energies of ten substitutional solutes in nonmagnetic elemental metals by 0.005 eV (5%) on average, and at most by 0.02. Larger cells weren't tried in compounds. A search with three times the starts and no symmetry changed one of 13 cases drawn at random, none of them an interstitial, by over 0.01 eV. That was Ni in TiN, by 0.06, which can leave its site in several directions. A metal's expansion is an estimate, corrected by the finer mesh's stress and a guessed stiffness, and can differ by 0.05 Å from its relaxed structure's.", "segregation_energy_on_the_lowest_site_found_in_the_fault's_own_layers_eV": {"r2SCAN": -0.033, "PBEsol": -0.021, "RPBE": -0.022}, "agreement": "The methods agree on the sign. They span 0.012, or 47% of their mean size.", "sites": [{"height_ang": 0.64, "segregation_energy_eV": {"r2SCAN": 0.246}, "r2SCAN": {"neighbours_ang": "1 Ir at 1.880, 3 Ir at 1.907, 1 Ir at 2.935, 6 Ir at 3.156, 3 Ir at 3.208", "bader_charge_e": -0.91, "segregation_on_the_coarser_mesh_eV": 0.259}}, {"height_ang": -1.64, "segregation_energy_eV": {"r2SCAN": -0.033, "PBEsol": -0.021, "RPBE": -0.022}, "r2SCAN": {"neighbours_ang": "3 Ir at 1.906, 1 Ir at 1.915, 6 Ir at 3.184, 3 Ir at 3.195, 3 Ir at 3.230", "bader_charge_e": -0.93, "segregation_on_the_coarser_mesh_eV": -0.036}}, {"height_ang": -2.8, "segregation_energy_eV": {"r2SCAN": 0.042}, "r2SCAN": {"neighbours_ang": "1 Ir at 1.900, 3 Ir at 1.907, 6 Ir at 3.184, 3 Ir at 3.196, 3 Ir at 3.243", "bader_charge_e": -0.93, "segregation_on_the_coarser_mesh_eV": 0.038}}, {"height_ang": -3.84, "segregation_energy_eV": {"r2SCAN": -0.009}, "r2SCAN": {"neighbours_ang": "1 Ir at 1.900, 3 Ir at 1.909, 6 Ir at 3.173, 3 Ir at 3.197, 3 Ir at 3.248", "bader_charge_e": -0.93, "segregation_on_the_coarser_mesh_eV": -0.01}}, {"height_ang": -6.09, "role": "the reference", "stands_at_eV": 0.0, "r2SCAN": {"neighbours_ang": "4 Ir at 1.905, 9 Ir at 3.192, 3 Ir at 3.230", "bader_charge_e": -0.94}}], "relaxation_volume_at_the_reference_from_the_cell's_pressure_r2SCAN_ang3": 10.6, "clean_fault_r2SCAN": {"energy_mJ_per_m2": 203, "expansion_along_the_normal_ang": 0.0, "volume_for_each_site_ang3": 14.22}, "perfect_crystal_r2SCAN": {"space_group": "Fm-3m (225)", "unstrained_cell_to_which_the_indices_refer": {"a_ang": 3.845, "b_ang": 3.845, "c_ang": 3.845, "alpha": 90.0, "beta": 90.0, "gamma": 90.0}, "bulk_modulus_at_fixed_shape_and_sites_GPa": 377}, "structures_r2SCAN": {"about": "The atoms are those nearest the guest, in Å from it, with z along the fault's normal.", "cell_ang": [[8.157, -4.709, 0.0], [0.0, 9.419, 0.0], [0.0, 0.0, 35.528]], "at_a_height_of_-1.64_ang": ["N 0.000 0.000 0.000", "Ir -1.546 -0.893 -0.666", "Ir 0.000 1.785 -0.666", "Ir 1.546 -0.893 -0.666", "Ir 0.000 0.000 1.915", "Ir 1.358 2.355 1.658", "Ir 2.718 -0.001 1.658", "Ir -1.360 -2.354 1.658", "Ir 1.360 -2.354 1.658", "Ir -2.718 -0.001 1.658", "Ir -1.358 2.355 1.658", "Ir 2.719 1.570 -0.592", "Ir 0.000 -3.140 -0.592", "Ir -2.719 1.570 -0.592", "Ir 1.362 0.786 -2.821", "Ir 0.000 -1.573 -2.821", "Ir -1.362 0.786 -2.821", "Ir -1.376 3.959 -0.595", "Ir 2.741 -3.171 -0.595", "Ir -1.390 -0.802 3.940", "Ir 0.000 1.605 3.940", "Ir 1.390 -0.802 3.940", "Ir -2.744 -1.584 -2.852", "Ir 2.744 -1.584 -2.852", "Ir 0.000 3.168 -2.852", "Ir 4.073 2.351 1.653", "Ir 0.000 -4.703 1.653", "Ir -4.073 2.351 1.653", "Ir 2.717 1.569 3.889", "Ir 0.000 -3.138 3.889"], "at_the_reference": ["N 0.000 0.000 0.000", "Ir 0.000 0.000 1.904", "Ir -1.548 -0.894 -0.662", "Ir 0.000 1.788 -0.662", "Ir 1.548 -0.894 -0.662", "Ir 1.360 2.359 1.663", "Ir 2.723 -0.001 1.663", "Ir -1.363 -2.358 1.663", "Ir 1.363 -2.358 1.663", "Ir -2.723 -0.001 1.663", "Ir -1.360 2.359 1.663", "Ir 2.721 1.571 -0.581", "Ir 0.000 -3.142 -0.581", "Ir -2.721 1.571 -0.581", "Ir -1.362 0.786 -2.821", "Ir 0.000 -1.573 -2.821", "Ir 1.362 0.786 -2.821", "Ir -1.377 3.958 -0.580", "Ir 2.740 -3.171 -0.580", "Ir -1.389 0.802 3.920", "Ir 0.000 -1.604 3.920", "Ir 1.389 0.802 3.920", "Ir -2.742 -1.583 -2.852", "Ir 2.742 -1.583 -2.852", "Ir 0.000 3.166 -2.852", "Ir -2.721 -1.571 3.870", "Ir 2.721 -1.571 3.870", "Ir 0.000 3.142 3.870", "Ir 4.073 2.352 1.655", "Ir 0.000 -4.703 1.655"]}, "run_times": ["r²SCAN relaxation of the perfect crystal, in the DFT code (1 atoms): 14 s on 8 vCPUs (AMD EPYC).", "r²SCAN relaxation of a fault, with single points of it and of the perfect crystal, in the DFT code, in which at least one calculation stopped for want of memory (16 atoms): 831 s on 16 vCPUs (AMD EPYC).", "a search of a guest's sites and forms on the learned potential PET-MAD (192 atoms): 42 s on 16 vCPUs (AMD EPYC).", "r²SCAN runs of the wide cell without a guest, in the DFT code (192 atoms): 198 s on 16 vCPUs (Intel Xeon).", "r²SCAN runs of the wide cell without a guest, in the DFT code (192 atoms): 569 s on 32 vCPUs (AMD EPYC).", "r²SCAN relaxation and single point of a guest at one site, in the DFT code, 5 runs (193 atoms): 2,384 to 3,702 s each on 32 vCPUs (AMD EPYC, Intel Xeon).", "PBEsol search for the perfect crystal's volume, in the DFT code (1 atoms): 5 s on 8 vCPUs (AMD EPYC).", "PBEsol single points on r²SCAN's structures, in the DFT code, 2 runs (193 atoms): 2,663 to 10,867 s each on 32 vCPUs (Intel Xeon).", "RPBE search for the perfect crystal's volume, in the DFT code (1 atoms): 4 s on 8 vCPUs (AMD EPYC).", "RPBE single points on r²SCAN's structures, in the DFT code, 2 runs (193 atoms): 1,605 to 2,720 s each on 32 vCPUs (AMD EPYC, Intel Xeon)."]}